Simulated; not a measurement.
{"series": "Competing phases: perovskite BaTiO₃ with n times 1 La for Ba and 1 Al for Ti, with its cations in a quasi-random order, stress-free", "what_changes": "the share", "about": "These values are gathered from the members' own records, and the series may have further members that aren't given here. A pair of members is compared in the methods that have both. The methods disagree on it if two put it in opposite orders, each by more than any stated margin, and it's otherwise too close to tell if one is within that margin. Signs are counted likewise. A percentage is null where the mean size is within the margin. Agreement between methods doesn't show that they're right.", "quantities": [{"quantity": "its energy over the compounds into which it could split, in meV per formula unit", "methods_and_checks": ["DFT in VASP at 0 K, in small ordered cells, from structures that the learned potential PET-MAD proposed. Each functional has its own relaxations, but for HSE06, which is on the r²SCAN+rVV10 structures. For such cells it has no check against measurements. A doped cell is one arrangement in one shape of cell, either of which can decide the sign of a change."], "members": [{"member": "n = 1 in 8 formula units, Ba₇LaTi₇AlO₂₄", "r²SCAN+rVV10": 88.1, "PBEsol": 75.0, "LDA": 68.2, "HSE06": 92.5}, {"member": "n = 3 in 8 formula units, Ba₅La₃Ti₅Al₃O₂₄", "note": "As the cell repeats, its added La and Al atoms form endless sheets of sites under 4 Å apart.", "r²SCAN+rVV10": 160.7, "PBEsol": 140.1, "LDA": 132.8, "HSE06": 158.4}, {"member": "n = 4 in 8 formula units, Ba₄La₄Ti₄Al₄O₂₄", "note": "As the cell repeats, its added La and Al atoms form an endless network of sites under 4 Å apart.", "r²SCAN+rVV10": 175.2, "PBEsol": 155.1, "LDA": 148.3, "HSE06": 172.6}, {"member": "n = 6 in 8 formula units, Ba₂La₆Ti₂Al₆O₂₄", "note": "As the cell repeats, its remaining Ba and Ti atoms form endless rows of sites under 4 Å apart.", "r²SCAN+rVV10": 124.5, "PBEsol": 106.6, "LDA": 103.7, "HSE06": 115.5}], "agreement": {"margin": 1.5, "all methods": {"on_each_member's_sign": {"agree": 4, "disagree": 0}, "on_each_pair's_order": {"agree": 6, "disagree": 0}}, "PBEsol against r²SCAN+rVV10": {"on_each_member's_sign": {"agree": 4, "disagree": 0}, "on_each_pair's_order": {"agree": 6, "disagree": 0}, "mean_difference": -17.9, "mean_absolute_difference_as_percent_of_the_mean_size": 13.1, "mean_absolute_difference_in_changes_between_members_as_percent_of_their_mean_size": 8.3}, "LDA against r²SCAN+rVV10": {"on_each_member's_sign": {"agree": 4, "disagree": 0}, "on_each_pair's_order": {"agree": 6, "disagree": 0}, "mean_difference": -23.9, "mean_absolute_difference_as_percent_of_the_mean_size": 17.4, "mean_absolute_difference_in_changes_between_members_as_percent_of_their_mean_size": 10.1}, "HSE06 against r²SCAN+rVV10": {"on_each_member's_sign": {"agree": 4, "disagree": 0}, "on_each_pair's_order": {"agree": 6, "disagree": 0}, "mean_difference": -2.37, "mean_absolute_difference_as_percent_of_the_mean_size": 3.3, "mean_absolute_difference_in_changes_between_members_as_percent_of_their_mean_size": 13.6}}}]}